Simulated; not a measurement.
{"formula": "Fr3Ca2Cl7", "space_group": "I4/mmm", "property": "effective masses", "method": {"name": "r²SCAN+rVV10 without spin–orbit coupling or phonons, as the bare bands' conductivity masses, averaged over each edge's carriers at 300 K", "program": "Our DFT code and BoltzTraP2 26.3.1"}, "notes": ["A carrier's mass is the harmonic mean over directions.", "The distance to the next band is the least at one k-point, among the states within 0.1 eV of the edge.", "Spin–orbit coupling on its heavy atoms can change the masses markedly.", "Coordinates of k are in the reciprocal axes of the conventional cell.", "The remaining notes are on the crystal's structure and ground state.", "Nearly all the compounds of Fr from which the hull is built are copies of like elements' compounds, so a missing competing phase is likelier than usual.", "The gap of a halide in r²SCAN+rVV10 is typically 25 to 35% too narrow, by our tests."], "caution": "Some of these results are doubtful; see the notes after them.", "structure": {"cell": {"a": 5.375, "c": 28.159}, "sites": [["Fr", "2a", 0, 0, 0], ["Fr", "4e", 0, 0, 0.1833], ["Ca", "4e", 0, 0, 0.4033], ["Cl", "2b", 0, 0, 0.5], ["Cl", "4e", 0, 0, 0.3075], ["Cl", "8g", 0, 0.5, 0.0942]], "relaxed_in": "r²SCAN+rVV10", "starting_structure": "a guess, made by putting other elements into another crystal's structure, with its cell estimated from like compounds, by learned potentials and a fit to DFT's volumes"}, "values": {"electron_mass_mₑ": 0.43, "electron_masses_by_direction_mₑ": {"in the ab plane": 0.4, "along c": 0.53}, "electron_density_of_states_mass_mₑ": 0.42, "effective_density_of_conduction_states_at_300_K_per_cm3": 6.9e+18, "conduction_bottom_at": "Γ", "distance_to_the_next_conduction_band_eV": 0.46, "hole_mass_mₑ": 7.8, "hole_masses_by_direction_mₑ": {"in the ab plane": 6.1, "along c": 18}, "hole_density_of_states_mass_mₑ": 11, "effective_density_of_valence_states_at_300_K_per_cm3": 9.1e+20, "valence_top_at": "zone-boundary point k = (0.5, 0.5, 0)", "distance_to_the_next_valence_band_eV": 0.0}, "ground_state": {"method": "r²SCAN+rVV10", "program": "our DFT code", "energy_above_hull_meV_per_atom": 3, "magnetic_order": "none"}, "repeats": [{"of": "a calculation of effective masses", "report": ["Carrier masses, on the structure that our DFT code relaxed, by BoltzTraP2 on VASP's bands in r²SCAN+rVV10 without spin–orbit coupling, whose gap is 5.53 eV. They are averaged over the carriers in all of a band edge's valleys at 300 K, with one relaxation time. Below, k is in the reciprocal axes of the conventional cell.", "Electrons, whose edge lies at Γ: 0.40 mₑ in the ab plane and 0.54 along c, with a harmonic mean of 0.43. Their density-of-states mass, with all bands and valleys, is 0.43 mₑ. At the edge's own wavevector, the next band lies 0.58 eV higher. Among the states within 0.1 eV of the edge, that vertical distance falls to about 0.48 eV.", "Holes, whose edge lies at the zone-boundary point k = (0.5, 0.5, 0): 6.05 mₑ in the ab plane and 18.4 along c, with a harmonic mean of 7.79. Their density-of-states mass, with all bands and valleys, is 11.1 mₑ. At the edge's own wavevector, the next band lies 0.06 eV lower. Among the states within 0.1 eV of the edge, that vertical distance falls to zero.", "Each run chooses its own uniform k-mesh, which here has 128 points, so part of any difference from another run may be the mesh's."], "run_times": {"this_calculation": ["BoltzTraP2, band interpolation and Boltzmann transport (12 atoms, 10 bands, 306 irreducible k-points): 8 s on 4 vCPUs (AMD EPYC)."]}}], "notes_on_the_results": {"on_the_method": {"known_error": "We have no test on bands as narrow as its holes', whose masses depend strongly on the functional, and whose real carriers often hop as small polarons, while in our tests the electrons' masses of 12 semiconductors were 8% off HSE06's."}}, "run_times": {"this_property": ["Our DFT code, r²SCAN+rVV10 single point with band energies, 2 runs (12 atoms, 25 k-points): 39 s (bands at 21 k-points) and 39 s (bands at 19 k-points) on 4 vCPUs (Intel Xeon).", "Our DFT code, r²SCAN+rVV10 single point with band energies, 4 runs (12 atoms, 25 k-points): from 31 s (bands at 125 k-points) to 73 s (bands at 320 k-points) on 16 vCPUs (Intel Xeon), summing to 3.3 min.", "BoltzTraP2, band interpolation and Boltzmann transport (12 atoms, 10 bands, 306 irreducible k-points): 10 s on 4 vCPUs (AMD EPYC).", "Together these used 58 vCPU-minutes."]}}